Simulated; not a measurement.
{"property": "how strain changes a point defect's energies", "host": "crystalline InGaZnO4 with Ga and Zn ordered", "formula": "InGaZnO4", "defect": "Al on a site of Zn paired with an interstitial O", "symbol": "Al_Zn–O_i", "method": "Plane-wave PAW DFT, in a supercell of 168 sites with one k-point away from Γ, Gaussian smearing of 0.01 eV and no symmetry, at 0 K and without vibrations, dispersion or spin–orbit coupling. Each charge starts from its own lowest site, structure and spin, which a search of many sites, rebonded shapes and random moves had found in r²SCAN and HSE06, without strain and with an older build. HSE06 relaxed the atoms to 0.005 eV/Å without strain, and to 0.01 at each strain of the series. DD-r²SCAN and r²SCAN each moved the atoms again, without strain. Each method has its own lattice and elastic constants, and its cutoff's middle is 510 eV in HSE06, 570 eV in DD-r²SCAN and 570 eV in r²SCAN. DD-r²SCAN is a dielectric-dependent global hybrid on r²SCAN, whose 24.7% of exact exchange is the inverse of r²SCAN's optical permittivity. Each relaxed cell was searched for lower electronic states. A strained one starts from the unstrained structure and magnetic order, so another form may come lower under strain. Dipoles come from the stress less the perfect supercell's, averaged over the defect's own symmetry. Charged formation energies have Kumagai and Oba's correction, with r²SCAN's static permittivity and its slope in the strain. Their dipoles take the band edge's own slope, in place of the program's estimated offset.", "known_error": "Against measurements, and as a share of their mean size, HSE06 missed the volumes of 12 dopants in Si, Ge, GaAs and diamond by 20% on average, the pressure shifts of 16 levels in Si, Ge, GaAs and InP by 19%, and the traceless dipoles of 6 defects in Si and diamond by 26%, with every clear sign right. Most of those levels' shifts are largely the band's own. No other host was checked, and so no oxide or nitride.", "definitions": "Strain and stress are positive in tension. The conventional cell's a lies along x and its b in the plane of x and y, and tensors are listed as xx, yy, zz, yz, xz and xy. The elastic dipole is minus the formation energy's slope in the strain, with the atoms' chemical potentials fixed. The relaxation volume is that energy's slope in the pressure, where 1 Å³ is 6.24 meV/GPa. It's the crystal's change of volume at a fixed number of sites. An atom's listed neighbours are only its nearest, and may leave out bonds that are over about a tenth longer. A charged defect's values depend on where its electrons go, and have the Fermi level tied to the valence band's top unless they name the conduction band. Where a strain splits either edge, dipoles and slopes take its mean, while the series takes the highest valence state and the lowest conduction one. Under biaxial strain the crystal is a film on the named plane with a free face, and under uniaxial stress a bar along the named direction with free sides, both by linear elasticity. The values hold only for the printed form and its copies under the host's symmetry. Any form on an unlike site or along an unlike bond wasn't strained, though it can lie close in energy and have slopes of the other sign.", "notes": ["At a uniaxial strain of +1% in HSE06, the charge -1 may have changed its form, as an atom moved 0.37 Å."], "host_crystal": {"space_group": "P2/m", "a_b_c_Å": {"HSE06": [5.751, 3.292, 8.862], "DD-r²SCAN": [5.718, 3.272, 8.774], "r²SCAN": [5.758, 3.296, 8.828]}, "β_in_HSE06_degrees": 103.1, "volume_per_atom_Å3": {"HSE06": 11.67, "DD-r²SCAN": 11.42, "r²SCAN": 11.65}, "bulk_modulus_GPa": {"HSE06": 171, "DD-r²SCAN": 189, "r²SCAN": 176}, "elastic_constants_in_HSE06_GPa": {"C11": 278, "C12": 146, "C13": 133, "C15": 8, "C22": 283, "C23": 132, "C25": -10, "C33": 206, "C35": 2, "C44": 73, "C46": -11, "C55": 71, "C66": 66}, "band_gap_eV": {"HSE06": 3.03, "DD-r²SCAN": 4.2, "r²SCAN": 1.79}, "gap_under_pressure_meV_per_GPa": {"HSE06": 23.1, "DD-r²SCAN": 23.0, "r²SCAN": 19.7}, "dipole_to_add_per_unit_charge_for_the_conduction_band_in_HSE06_eV": [6.1, 8.3, 1.0, 0.0, 0.0, 0.0]}, "states": [{"charge": 1, "net_spin_μB": 0, "structure_in_HSE06": {"point_group_within_0.1_Å": "1", "in_words": "One Al has 5 O at 1.81 to 1.93 Å, and lies on a site of Zn, which in the perfect crystal has 5 neighbours at a mean 2.06 Å. One O has 1 O at 1.42 Å, 1 Ga at 1.87 Å and 1 Al at 1.93 Å, and lies 0.78 Å from a site of O, which in the perfect crystal has 4 neighbours at a mean 2.04 Å. One O has 1 O at 1.42 Å, 1 Ga at 1.86 Å and 1 Zn at 1.97 Å, and lies 0.68 Å from a site of O, which in the perfect crystal has 4 neighbours at a mean 2.04 Å. The host's other largest moves are O by 0.47 Å, Ga by 0.33 Å and Zn by 0.32 Å.", "nearest_atoms_Å": ["Al -0.03 -0.05 -1.52", "O -0.21 -0.49 0.35", "O 0.23 0.54 1.22", "O -0.91 1.50 -1.24", "O 0.07 0.03 -3.35", "O -1.00 -1.59 -1.53", "Ga -1.04 1.89 1.36", "O 1.82 0.03 -1.25", "Ga -1.08 -1.84 1.31", "Zn 2.14 0.07 1.39"]}, "Bader_charges_and_volumes_in_HSE06": "Al +2.58 e and 3.4 Å³; O -0.79 e and 10.7 Å³; O -0.72 e and 10.8 Å³; the perfect host's Ga +1.99 e and 8.0 Å³; the perfect host's In +1.98 e and 11.6 Å³; the perfect host's O -1.33 e and 13.1 Å³; the perfect host's Zn +1.35 e and 9.8 Å³", "elastic_dipole_eV": {"HSE06": [6.0, 8.0, 13.5, 2.6, 2.3, 1.2], "DD-r²SCAN": [6.5, 8.6, 14.4, 2.7, 2.3, 1.1], "r²SCAN": [6.5, 8.6, 14.1, 2.5, 1.9, 1.2]}, "relaxation_volume_Å3": {"HSE06": 9.7, "DD-r²SCAN": 9.2, "r²SCAN": 9.7}, "relaxation_volume_with_the_Fermi_level_at_the_conduction_band_Å3": {"HSE06": 13.4, "DD-r²SCAN": 12.9, "r²SCAN": 12.9}, "slopes_of_the_formation_energy": {"meV_per_%_of_biaxial_strain": {"(0 0 1)": {"HSE06": 32, "DD-r²SCAN": 24, "r²SCAN": 21}}, "meV_per_%_of_strain_under_uniaxial_stress": {"[1 0 0]": {"HSE06": 29, "DD-r²SCAN": 26, "r²SCAN": 25}}}}, {"charge": -1, "net_spin_μB": 0, "structure_in_HSE06": {"point_group_within_0.1_Å": "1", "in_words": "One Al has 5 O at 1.76 to 1.92 Å, and lies on a site of Zn, which in the perfect crystal has 5 neighbours at a mean 2.06 Å. One O lies between the sites, with 1 Al at 1.76 Å, 1 Ga at 1.78 Å and 1 Zn at 2.00 Å. One O lies between the sites, with 1 Ga at 1.77 Å, 1 Al at 1.81 Å and 1 Zn at 2.14 Å. A site of O, which in the perfect crystal has 4 neighbours at a mean 2.04 Å, is empty, with 1 Al at 1.97 Å, 2 Ga at 2.08 to 2.09 Å and 1 Zn at 2.18 Å from its middle. The host's other largest moves are O by 0.39 Å, O by 0.36 Å and O by 0.32 Å.", "nearest_atoms_Å": ["O -0.01 -1.29 -0.09", "O 0.28 1.12 0.29", "Al -1.12 0.08 -0.20", "Ga 1.70 1.98 -0.32", "Ga 1.70 -1.79 -0.20", "O -2.38 -1.32 0.08", "O -2.23 1.60 0.00", "O -1.12 0.14 -2.12", "Zn -1.05 -2.99 -0.21", "Zn 0.70 0.19 2.17", "O 0.98 -3.51 0.10", "O 1.82 1.82 2.35"]}, "Bader_charges_and_volumes_in_HSE06": "Al +2.59 e and 3.2 Å³; O -1.45 e and 11.8 Å³; O -1.46 e and 12.8 Å³", "elastic_dipole_eV": {"HSE06": [11.2, 13.1, -0.2, 0.9, 1.6, -0.7], "DD-r²SCAN": [13.0, 11.8, -1.9, 0.3, 1.6, 0.1], "r²SCAN": [10.3, 12.2, -1.8, 0.9, 1.9, -0.9]}, "relaxation_volume_Å3": {"HSE06": 5.3, "DD-r²SCAN": 4.5, "r²SCAN": 4.7}, "relaxation_volume_with_the_Fermi_level_at_the_conduction_band_Å3": {"HSE06": 1.6, "DD-r²SCAN": 0.8, "r²SCAN": 1.5}, "slopes_of_the_formation_energy": {"meV_per_%_of_biaxial_strain": {"(0 0 1)": {"HSE06": -247, "DD-r²SCAN": -273, "r²SCAN": -249}}, "meV_per_%_of_strain_under_uniaxial_stress": {"[1 0 0]": {"HSE06": -70, "DD-r²SCAN": -95, "r²SCAN": -66}}}}], "levels": [{"transition": "(+1/-1)", "above_the_valence_band_eV": {"HSE06": 2.01, "DD-r²SCAN": 2.46, "r²SCAN": 0.94}, "growth_of_its_distance_from_the_valence_band_meV_per_GPa": {"HSE06": -14, "DD-r²SCAN": -15, "r²SCAN": -16}, "growth_of_its_distance_from_the_conduction_band_meV_per_GPa": {"HSE06": 37, "DD-r²SCAN": 38, "r²SCAN": 35}}], "agreement_of_the_methods": "Each of the defect's volumes and slopes has 3 methods. Of the 10 that aren't close to zero, they agree on every sign, and their range is a median 13% of the largest size. They agree on the order of the charges' volumes.", "series_in_HSE06": {"hydrostatic_pressure": {"volume_change_%": [-1.5, 0.0, 1.5], "pressure_GPa": [2.68, 0.0, -2.45], "band_gap_eV": [3.092, 3.032, 2.974], "charge_+1": {"change_in_formation_energy_meV": [158, 0, -154], "the_same_at_the_conduction_band_meV": [218, 0, -212], "mean_distance_from_Al_to_its_5_nearest_O_Å": [1.845, 1.854, 1.863], "mean_distance_from_O_to_its_1_nearest_O_Å": [1.413, 1.415, 1.418]}, "charge_-1": {"change_in_formation_energy_meV": [75, 0, -91], "mean_distance_from_Al_to_its_5_nearest_O_Å": [1.853, 1.859, 1.865], "mean_distance_from_O_to_its_1_nearest_Al_Å": [1.757, 1.764, 1.771], "mean_distance_from_O_to_its_1_nearest_Ga_Å": [1.768, 1.772, 1.777]}, "(+1/-1)_above_the_valence_band_eV": [1.969, 2.01, 2.041]}, "biaxial_strain_on_(0 0 1)": {"strain_%": [-2.0, -1.0, 0.0, 1.0, 2.0], "stress_GPa": [-5.47, -2.64, 0.0, 2.47, 4.77], "volume_change_per_unit_strain": 0.71, "band_gap_eV": [3.303, 3.166, 3.032, 2.904, 2.783], "rise_of_the_valence_top_beyond_its_mean_slope_meV": [0, 0, 0, -1, -5], "charge_+1": {"change_in_formation_energy_meV": [-49, -29, 0, 33, 60], "the_same_at_the_conduction_band_meV": [222, 104, 0, -96, -189], "mean_distance_from_Al_to_its_5_nearest_O_Å": [1.846, 1.85, 1.854, 1.858, 1.862], "mean_distance_from_O_to_its_1_nearest_O_Å": [1.414, 1.415, 1.415, 1.416, 1.418]}, "charge_-1": {"change_in_formation_energy_meV": [494, 247, 0, -258, -522], "mean_distance_from_Al_to_its_5_nearest_O_Å": [1.836, 1.847, 1.859, 1.872, 1.884], "mean_distance_from_O_to_its_1_nearest_Al_Å": [1.751, 1.758, 1.764, 1.769, 1.777], "mean_distance_from_O_to_its_1_nearest_Ga_Å": [1.766, 1.769, 1.772, 1.776, 1.781]}, "(+1/-1)_above_the_valence_band_eV": [2.281, 2.148, 2.01, 1.865, 1.719]}, "uniaxial_stress_along_[1 0 0]": {"strain_%": [-1.0, 0.0, 1.0], "stress_GPa": [-1.73, 0.0, 1.7], "volume_change_per_unit_strain": 0.24, "band_gap_eV": [3.063, 3.032, 3.002], "charge_+1": {"change_in_formation_energy_meV": [-28, 0, 29], "the_same_at_the_conduction_band_meV": [2, 0, -1], "mean_distance_from_Al_to_its_5_nearest_O_Å": [1.852, 1.854, 1.856], "mean_distance_from_O_to_its_1_nearest_O_Å": [1.415, 1.415, 1.416]}, "charge_-1": {"change_in_formation_energy_meV": [73, 0, -84], "mean_distance_from_Al_to_its_5_nearest_O_Å": [1.857, 1.859, 1.852], "mean_distance_from_O_to_its_1_nearest_Al_Å": [1.761, 1.764, 1.774], "mean_distance_from_O_to_its_1_nearest_Ga_Å": [1.767, 1.772, 1.791]}, "(+1/-1)_above_the_valence_band_eV": [2.061, 2.01, 1.954]}}, "run_times": ["HSE06 relaxation and search for lower states of the perfect supercell, in the DFT code (168 atoms): 39 s on one H100.", "HSE06 relaxation and search for lower states, in the DFT code (169 atoms): 42 s on one H200.", "HSE06 relaxations and searches for lower states under strain of the perfect supercell, in the DFT code, 3 runs (168 atoms): 62 to 110 s each on one H200.", "HSE06 relaxations and searches for lower states under strain, in the DFT code, 2 runs (169 atoms): 192 to 236 s each on one H200.", "HSE06 relaxation and search for lower states, in the DFT code (169 atoms): 36 s on one H100.", "DD-r²SCAN relaxation and search for lower states of the perfect supercell, in the DFT code (168 atoms): 48 s on one H200.", "DD-r²SCAN relaxation and search for lower states, in the DFT code, 2 runs (169 atoms): 49 s each on one H200.", "r²SCAN relaxation and search for lower states of the perfect supercell, in the DFT code (168 atoms): 88 s on 16 vCPUs (AMD EPYC).", "r²SCAN relaxation and search for lower states, in the DFT code, 2 runs (169 atoms): 110 to 177 s each on 16 vCPUs (AMD EPYC)."]}